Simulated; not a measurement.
{"formula": "Ti8AgZn3", "space_group": "P4/mmm", "property": "plasma frequency and Fermi velocity", "method": {"name": "r²SCAN", "program": "The DFT code and BoltzTraP2 26.3.1", "known_error": "In our tests on 28 metals, its plasma frequencies missed the measured ones by 13% in the median and were mostly too high, most of all in the magnets Fe and FeSn, at 1.7 and 2.6 times the measured."}, "notes": ["BoltzTraP2 interpolated the bands from 288 irreducible k-points. The sums over the Fermi surface are at 300 K, without spin–orbit coupling. The plasma frequency is Drude's, unscreened. All electrons are taken to have one mean free path λ, which isn't calculated. Correlations that make electrons heavier are left out."], "values": {"plasma_frequency_eV": 3.06, "rms_fermi_velocity_1e5_m_per_s": 2.71, "resistivity_times_mean_free_path_1e-16_ohm_m2": 15.6, "lowest_plasma_frequency_eV": 2.41, "highest_plasma_frequency_eV": 3.34, "resistivity_times_mean_free_path_along_best_axis_1e-16_ohm_m2": 13.2, "resistivity_times_mean_free_path_along_worst_axis_1e-16_ohm_m2": 24.3}, "structure": {"cell": {"a": 3, "c": 21.769}, "sites": [["Ti", "2g", 0, 0, 0.1749], ["Ti", "2g", 0, 0, 0.3348], ["Ti", "2h", 0.5, 0.5, 0.0908], ["Ti", "2h", 0.5, 0.5, 0.4196], ["Ag", "1a", 0, 0, 0], ["Zn", "1b", 0, 0, 0.5], ["Zn", "2h", 0.5, 0.5, 0.255]], "relaxed_in": "r²SCAN", "starting_structure": "a guess, made by putting other elements into another crystal's structure, and relaxing or resizing it with learned potentials"}, "ground_state": {"method": "r²SCAN", "program": "dft", "energy_above_hull_meV_per_atom": 1, "magnetic_order": "none"}, "notes_on_the_results": {"notes": ["The plasma frequency is 3.34 eV in the ab plane and 2.41 along c, with a root mean square of 3.06. On their own k-mesh, these sums have 0.79 states per eV and atom at the Fermi level.", "The resistivity times λ is 13.2 × 10⁻¹⁶ Ω m² in the ab plane and 24.3 along c, with a harmonic mean of 15.6."]}, "run_times": {"this_property": ["r²SCAN single point with band energies (12 atoms, 242 k-points, bands at 63 k-points): 24 s on 4 vCPUs (AMD EPYC).", "r²SCAN single point with band energies, 4 runs (12 atoms, 242 k-points): from 11 s (bands at 126 k-points) to 25 s (bands at 320 k-points) on 16 vCPUs (AMD EPYC), summing to 77 s.", "BoltzTraP2, band interpolation and Boltzmann transport, 3 runs (12 atoms, 8 bands): from 4 s (126 irreducible k-points) to 5 s (288 irreducible k-points) on 4 vCPUs (AMD EPYC), summing to 14 s.", "Together these used 23 vCPU-minutes."]}}